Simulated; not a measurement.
{"material": "R-3m CaCN₂(11-20) on P-3m1 ZrS₂(0001)", "family": "junctions of semiconductors and insulators", "design": {"substrate": "ZrS2", "film": "CaCN2", "fit": 1}, "method": "One abrupt interface between two stoichiometric slabs in vacuum, at 0 K, with the film strained to the substrate. Indices are on the axes of each space group's standard setting. Each crystal was relaxed beforehand in r²SCAN+rVV10 in VASP. The learned potential PET-MAD ranked its faces and endings, and with D3 chose the arrangement, and but for magnetic metals and some other magnets set the film's thinning and inner displacements and each slab's far face, which DFT holds as they are. r²SCAN+rVV10 in our DFT code (PAW, 480 eV, dipole correction) relaxed up to 6 Å on each side of the interface, and the same atoms of each slab alone, for up to three pairs of endings. The values are those of the pair with the highest work of separation less the cost of its two cuts, which is the potential's less what the bare slabs gain in DFT. Band edges are those of the unstrained bulk crystals in HSE06, plus any spin–orbit shift from r²SCAN in VASP, lined up by the atoms' potentials in each slab's middle, and followed to the interface along any field there.", "check_against_measurements": {"summary": "The valence offsets were compared with published measurements on 103 pairs, whatever face was measured, and the conduction offsets on 40, many of them derived from measured gaps. They were 0.91 and 0.93 eV off (root mean square). Half of the valence offsets were within 0.38 eV, but 19 missed by over 1 eV, and the worst by 3.9 eV. Sorted afterwards, those with a face that is said to be made neutral by a partly filled plane, or with a warning of a field, did no better than predicting no change, and those with a gap of over 6 eV were about 1.2 eV off. The work and the dipole are unchecked. About a fifth of the library was added after this comparison: most of its magnets, ordered alloys and semimetals, every crystal of over 24 atoms, and those with Pr, Nd or a noble gas.", "properties": {"valence offset": {"bar": "missed, with a mean error in a change of 0.92 eV, against a bar of 0.35 and 1.76 for predicting no change", "least_change_taken_as_resolved": "0.95 eV"}, "conduction offset": {"bar": "missed, with a mean error in a change of 0.70 eV, against a bar of 0.35 and 1.42 for predicting no change", "least_change_taken_as_resolved": "0.95 eV"}}}, "known_limit": "Our DFT code often warns that a k-mesh, which is shifted off Γ, lacks the crystal's symmetry. For 107 bulk crystals with that warning, the HSE06 gaps were within 0.1 eV of VASP's. Its effect on the slabs is untested.", "warnings": ["Nothing tests how far the two crystals would react in time, or whether this interface could be grown. Other faces, endings or oxygen contents can give very different values."], "caution": "Some of these results are doubtful; see the notes after them.", "substrate": {"formula": "ZrS2", "space_group": "P-3m1", "lattice_lengths_A": [3.678, 3.678, 5.856], "face": "(0001)", "cells_in_the_ending": 1, "outer_planes_before_relaxing": "S, Zr at 1.4 Å, S at 2.9 Å", "on_the_relaxed_bare_face": "each element's outermost atom lies at a depth of 0.0 Å for S and 1.4 Å for Zr", "hse06_gap_eV": 1.67, "r2scan_rvv10_gap_without_spin_orbit_coupling_eV": 1.17, "spin_orbit_coupling_included": true, "bare_ionisation_energy_eV": 6.84, "bare_electron_affinity_eV": 5.17}, "film": {"formula": "CaCN2", "space_group": "R-3m", "lattice_lengths_A": [3.667, 3.667, 14.834], "face": "(11-20)", "cells_in_the_ending": 1, "outer_planes_before_relaxing": "CaCN₂, CaCN₂ at 1.8 Å", "on_the_relaxed_bare_face": "each element's outermost atom lies at a depth of 0.0 Å for C, 0.0 Å for N and 0.1 Å for Ca", "note": "The lattice lengths are the unstrained crystal's, and the bare levels the strained film's.", "hse06_gap_eV": 4.85, "r2scan_rvv10_gap_without_spin_orbit_coupling_eV": 3.92, "spin_orbit_coupling_included": false, "bare_ionisation_energy_eV": 5.2, "bare_electron_affinity_eV": 0.34}, "fit": "3 cells of CaCN₂(11-20) on 8 of ZrS₂(0001), with [1-100] along [1-100], in 93.7 Å² and 216 atoms; the film is strained by +0.3% and −0.8% in the plane and −0.1% along its normal", "values": {"valence_offset_eV": 0.95, "conduction_offset_eV": 4.13, "work_of_separation_J_per_m2": 0.35, "shortest_distance_across_A": 2.94, "interface_dipole_eV": -0.7, "alignment": "staggered (type II), with the lower conduction edge in ZrS₂ and the higher valence edge in CaCN₂"}, "standard_errors": {}, "definitions": {"valence_offset_eV": "The film's valence edge less the substrate's.", "conduction_offset_eV": "The film's conduction edge less the substrate's.", "work_of_separation_J_per_m2": "The energy to part the interface into two relaxed slabs, with the film still strained.", "shortest_distance_across_A": "The shortest distance between an atom of the substrate and one of the film.", "interface_dipole_eV": "How far joining raises the film's levels against the substrate's, from where a common vacuum level puts them."}, "search": ["the learned potential PET-MAD, with D3's dispersion, relaxed 32 placings, and has a work of separation of 0.47 J/m² for this one", "ZrS₂ ends, before relaxing and in one cell of its face, in S, Zr at 1.4 Å, S at 2.9 Å", "CaCN₂ ends, before relaxing and in one cell of its face, in CaCN₂, CaCN₂ at 1.8 Å"], "other_endings": [], "bonding": "shortest distance across 2.94 Å (Ca–S, the film's atom first); contacts within 1.17 times their covalent radii and 0.7 Å of both atoms' shortest: Ca–S 3.2 per nm² at 2.94–3.22 Å", "structure": {"cell_A": [[0.0, 6.37, 0.0], [-14.712, 0.0, 0.0], [0.0, 0.0, 53.76]], "symbols": "S Zr S S Zr S S Zr S S Zr S S Zr S S Zr S S Zr S S Zr S S Zr S S Zr S S Zr S S Zr S S Zr S S Zr S S Zr S S Zr S S Zr S S Zr S S Zr S S Zr S S Zr S S Zr S S Zr S S Zr S S Zr S S Zr S S Zr S S Zr S S Zr S S Zr S S Zr S S Zr S Ca C N N Ca C N N Ca C N N Ca C N N Ca C N N Ca C N N Ca C N N Ca C N N Ca C N N Ca C N N Ca C N N Ca C N N Ca C N N Ca C N N Ca C N N Ca C N N Ca C N N Ca C N N Ca C N N Ca C N N Ca C N N Ca C N N Ca C N N Ca C N N Ca C N N Ca C N N Ca C N N Ca C N N Ca C N N Ca C N N", "substrate_atoms": 96, "positions_from_the_learned_potential_A": [[-9.2, 1.05, 7.03], [-11.04, 6.36, 8.47], [-11.03, 2.12, 9.91], [-9.19, 1.06, 12.83], [-11.03, -0.0, 14.27], [-11.03, 2.12, 15.71], [-9.19, 1.06, 18.68], [-11.03, -0.0, 20.13], [-11.03, 2.12, 21.57], [-9.2, 1.07, 24.5], [-11.04, 6.35, 25.91], [-11.04, 2.13, 27.37], [-11.03, 4.24, 7.03], [-12.88, 3.17, 8.47], [-12.87, 5.3, 9.91], [-11.03, 4.25, 12.83], [-12.87, 3.19, 14.27], [-12.87, 5.31, 15.71], [-11.03, 4.25, 18.68], [-12.87, 3.19, 20.13], [-12.87, 5.31, 21.57], [-11.04, 4.24, 24.49], [-12.89, 3.21, 25.93], [-12.87, 5.33, 27.34], [-5.52, 1.05, 7.03], [-7.36, 6.36, 8.47], [-7.36, 2.12, 9.91], [-5.52, 1.06, 12.83], [-7.36, -0.0, 14.27], [-7.36, 2.12, 15.71], [-5.52, 1.06, 18.68], [-7.36, -0.0, 20.13], [-7.36, 2.12, 21.57], [-5.54, 1.04, 24.49], [-7.38, 0.01, 25.95], [-7.35, 2.14, 27.38], [-7.36, 4.24, 7.03], [-9.2, 3.17, 8.47], [-9.19, 5.3, 9.91], [-7.36, 4.25, 12.83], [-9.19, 3.19, 14.27], [-9.19, 5.31, 15.71], [-7.36, 4.25, 18.68], [-9.19, 3.19, 20.13], [-9.19, 5.31, 21.57], [-7.35, 4.27, 24.48], [-9.17, 3.2, 25.91], [-9.21, 5.31, 27.38], [-1.84, 1.05, 7.03], [-3.68, 6.36, 8.47], [-3.68, 2.12, 9.91], [-1.84, 1.06, 12.83], [-3.68, -0.0, 14.27], [-3.68, 2.12, 15.71], [-1.84, 1.06, 18.68], [-3.68, -0.0, 20.13], [-3.68, 2.12, 21.57], [-1.83, 1.08, 24.49], [-3.67, 0.02, 25.9], [-3.7, 2.12, 27.34], [-3.68, 4.24, 7.03], [-5.52, 3.17, 8.47], [-5.52, 5.3, 9.91], [-3.68, 4.25, 12.83], [-5.52, 3.19, 14.27], [-5.52, 5.31, 15.71], [-3.68, 4.25, 18.68], [-5.52, 3.19, 20.13], [-5.52, 5.31, 21.57], [-3.66, 4.25, 24.5], [-5.52, 3.17, 25.88], [-5.51, 5.3, 27.37], [-12.87, 1.05, 7.03], [-0.0, 6.36, 8.47], [-0.0, 2.12, 9.91], [-12.87, 1.06, 12.83], [0.0, 0.0, 14.27], [0.0, 2.12, 15.71], [-12.87, 1.06, 18.68], [0.0, 0.0, 20.13], [0.0, 2.12, 21.57], [-12.87, 1.08, 24.49], [-14.7, 0.0, 25.9], [-14.71, 2.11, 27.42], [-0.0, 4.24, 7.03], [-1.84, 3.17, 8.47], [-1.84, 5.3, 9.91], [0.0, 4.25, 12.83], [-1.84, 3.19, 14.27], [-1.84, 5.31, 15.71], [0.0, 4.25, 18.68], [-1.84, 3.19, 20.13], [-1.84, 5.31, 21.57], [-0.03, 4.24, 24.51], [-1.86, 3.18, 25.97], [-1.84, 5.34, 27.4], [-1.06, 3.6, 46.56], [-13.34, 1.46, 46.73], [-14.55, 1.66, 46.71], [-12.13, 1.26, 46.71], [-1.08, 0.41, 45.0], [-13.33, 4.66, 44.86], [-14.56, 4.69, 44.86], [-12.11, 4.64, 44.88], [-1.08, 3.6, 43.01], [-13.35, 1.47, 43.08], [-14.57, 1.48, 43.07], [-12.12, 1.47, 43.08], [-1.09, 0.41, 41.21], [-13.35, 4.66, 41.21], [-14.57, 4.7, 41.21], [-12.13, 4.62, 41.21], [-1.09, 3.6, 39.38], [-13.35, 1.48, 39.38], [-14.57, 1.51, 39.38], [-12.13, 1.44, 39.38], [-1.09, 0.41, 37.55], [-13.35, 4.66, 37.55], [-14.57, 4.7, 37.55], [-12.13, 4.62, 37.55], [-1.09, 3.6, 35.71], [-13.35, 1.48, 35.72], [-14.57, 1.51, 35.72], [-12.13, 1.44, 35.72], [-1.09, 0.41, 33.84], [-13.35, 4.66, 33.89], [-14.57, 4.67, 33.89], [-12.12, 4.65, 33.9], [-1.07, 3.6, 31.95], [-13.34, 1.46, 32.02], [-14.57, 1.48, 32.0], [-12.12, 1.44, 32.04], [-10.87, 2.51, 30.29], [-13.32, 4.65, 30.33], [-14.53, 4.85, 30.33], [-12.12, 4.45, 30.35], [-5.96, 1.47, 46.56], [-3.53, 5.71, 46.73], [-4.74, 5.9, 46.71], [-2.32, 5.51, 46.71], [-5.99, 4.66, 45.0], [-3.53, 2.54, 44.86], [-4.75, 2.56, 44.86], [-2.3, 2.52, 44.88], [-5.98, 1.47, 43.01], [-3.54, 5.72, 43.08], [-4.77, 5.72, 43.07], [-2.31, 5.72, 43.08], [-5.99, 4.66, 41.21], [-3.54, 2.54, 41.21], [-4.76, 2.57, 41.21], [-2.32, 2.5, 41.21], [-5.99, 1.47, 39.38], [-3.54, 5.72, 39.38], [-4.76, 5.76, 39.38], [-2.32, 5.68, 39.38], [-5.99, 4.66, 37.55], [-3.54, 2.54, 37.55], [-4.76, 2.57, 37.55], [-2.32, 2.5, 37.55], [-5.99, 1.47, 35.71], [-3.54, 5.72, 35.72], [-4.76, 5.76, 35.72], [-2.32, 5.68, 35.72], [-5.98, 4.66, 33.86], [-3.53, 2.54, 33.89], [-4.76, 2.55, 33.9], [-2.31, 2.53, 33.88], [-5.98, 1.48, 31.97], [-3.53, 5.74, 32.01], [-4.75, 5.74, 32.04], [-2.3, 5.72, 31.98], [-1.06, 0.41, 30.18], [-3.52, 2.55, 30.34], [-4.73, 2.74, 30.36], [-2.31, 2.35, 30.33], [-10.87, 5.72, 46.56], [-8.43, 3.58, 46.73], [-9.64, 3.78, 46.71], [-7.22, 3.39, 46.71], [-10.89, 2.53, 45.0], [-8.43, 0.42, 44.86], [-9.65, 0.44, 44.86], [-7.21, 0.39, 44.88], [-10.89, 5.72, 43.01], [-8.44, 3.6, 43.08], [-9.67, 3.6, 43.07], [-7.22, 3.59, 43.08], [-10.9, 2.54, 41.21], [-8.44, 0.42, 41.21], [-9.66, 0.45, 41.21], [-7.22, 0.38, 41.21], [-10.9, 5.72, 39.38], [-8.44, 3.6, 39.38], [-9.66, 3.64, 39.38], [-7.22, 3.56, 39.38], [-10.9, 2.54, 37.55], [-8.44, 0.42, 37.55], [-9.66, 0.45, 37.55], [-7.22, 0.38, 37.55], [-10.9, 5.72, 35.71], [-8.44, 3.6, 35.72], [-9.66, 3.64, 35.72], [-7.22, 3.56, 35.72], [-10.9, 2.53, 33.87], [-8.44, 0.41, 33.89], [-9.67, 0.41, 33.9], [-7.21, 0.41, 33.89], [-10.88, 5.7, 31.97], [-8.43, 3.6, 32.05], [-9.66, 3.59, 32.06], [-7.21, 3.61, 32.03], [-5.98, 4.67, 30.26], [-8.43, 0.41, 30.31], [-9.64, 0.56, 30.33], [-7.22, 0.25, 30.32]], "relaxed_positions_A": [[-9.2, 1.05, 7.03], [-11.04, 6.36, 8.47], [-11.03, 2.12, 9.91], [-9.19, 1.06, 12.83], [-11.03, 0.0, 14.27], [-11.03, 2.12, 15.71], [-9.19, 1.06, 18.68], [-11.03, 0.0, 20.13], [-11.03, 2.12, 21.57], [-9.2, 1.07, 24.53], [-11.05, 6.36, 25.93], [-11.05, 2.13, 27.4], [-11.03, 4.24, 7.03], [-12.88, 3.17, 8.47], [-12.87, 5.3, 9.91], [-11.03, 4.25, 12.83], [-12.87, 3.19, 14.27], [-12.87, 5.31, 15.71], [-11.03, 4.25, 18.68], [-12.87, 3.19, 20.13], [-12.87, 5.31, 21.57], [-11.05, 4.24, 24.51], [-12.9, 3.22, 25.95], [-12.87, 5.32, 27.38], [-5.52, 1.05, 7.03], [-7.36, 6.36, 8.47], [-7.36, 2.12, 9.91], [-5.52, 1.06, 12.83], [-7.36, 0.0, 14.27], [-7.36, 2.12, 15.71], [-5.52, 1.06, 18.68], [-7.36, 0.0, 20.13], [-7.36, 2.12, 21.57], [-5.56, 1.05, 24.53], [-7.4, 0.02, 26.02], [-7.37, 2.16, 27.43], [-7.36, 4.24, 7.03], [-9.2, 3.17, 8.47], [-9.19, 5.3, 9.91], [-7.36, 4.25, 12.83], [-9.19, 3.19, 14.27], [-9.19, 5.31, 15.71], [-7.36, 4.25, 18.68], [-9.19, 3.19, 20.13], [-9.19, 5.31, 21.57], [-7.36, 4.28, 24.53], [-9.19, 3.21, 25.95], [-9.23, 5.31, 27.42], [-1.84, 1.05, 7.03], [-3.68, 6.36, 8.47], [-3.68, 2.12, 9.91], [-1.84, 1.06, 12.83], [-3.68, 0.0, 14.27], [-3.68, 2.12, 15.71], [-1.84, 1.06, 18.68], [-3.68, 0.0, 20.13], [-3.68, 2.12, 21.57], [-1.83, 1.09, 24.53], [-3.68, 0.03, 25.92], [-3.71, 2.11, 27.38], [-3.68, 4.24, 7.03], [-5.52, 3.17, 8.47], [-5.52, 5.3, 9.91], [-3.68, 4.25, 12.83], [-5.52, 3.19, 14.27], [-5.52, 5.31, 15.71], [-3.68, 4.25, 18.68], [-5.52, 3.19, 20.13], [-5.52, 5.31, 21.57], [-3.67, 4.25, 24.54], [-5.53, 3.18, 25.94], [-5.51, 5.31, 27.42], [-12.87, 1.05, 7.03], [-0.0, 6.36, 8.47], [-0.0, 2.12, 9.91], [-12.87, 1.06, 12.83], [0.0, 0.0, 14.27], [0.0, 2.12, 15.71], [-12.87, 1.06, 18.68], [0.0, 0.0, 20.13], [0.0, 2.12, 21.57], [-12.89, 1.08, 24.52], [-14.71, 0.01, 25.97], [-14.71, 2.12, 27.47], [-0.0, 4.24, 7.03], [-1.84, 3.17, 8.47], [-1.84, 5.3, 9.91], [0.0, 4.25, 12.83], [-1.84, 3.19, 14.27], [-1.84, 5.31, 15.71], [0.0, 4.25, 18.68], [-1.84, 3.19, 20.13], [-1.84, 5.31, 21.57], [-0.05, 4.25, 24.55], [-1.87, 3.19, 26.03], [-1.86, 5.35, 27.45], [-1.05, 3.59, 46.52], [-13.33, 1.46, 46.68], [-14.54, 1.65, 46.66], [-12.12, 1.26, 46.66], [-1.08, 0.41, 44.96], [-13.33, 4.66, 44.81], [-14.55, 4.68, 44.81], [-12.1, 4.64, 44.83], [-1.07, 3.59, 42.97], [-13.34, 1.47, 43.03], [-14.57, 1.47, 43.03], [-12.11, 1.47, 43.03], [-1.08, 0.41, 41.16], [-13.34, 4.66, 41.16], [-14.56, 4.69, 41.16], [-12.12, 4.62, 41.17], [-1.08, 3.59, 39.33], [-13.34, 1.47, 39.33], [-14.56, 1.51, 39.33], [-12.12, 1.43, 39.33], [-1.08, 0.41, 37.5], [-13.34, 4.66, 37.5], [-14.56, 4.69, 37.5], [-12.12, 4.62, 37.5], [-1.08, 3.59, 35.67], [-13.34, 1.47, 35.67], [-14.56, 1.51, 35.67], [-12.12, 1.43, 35.67], [-1.08, 0.41, 33.84], [-13.34, 4.65, 33.85], [-14.57, 4.66, 33.85], [-12.11, 4.64, 33.85], [-1.07, 3.6, 31.95], [-13.33, 1.46, 32.01], [-14.56, 1.47, 31.99], [-12.11, 1.44, 32.02], [-10.86, 2.51, 30.31], [-13.32, 4.64, 30.33], [-14.52, 4.84, 30.32], [-12.1, 4.45, 30.33], [-5.95, 1.47, 46.52], [-3.52, 5.7, 46.68], [-4.73, 5.9, 46.66], [-2.31, 5.51, 46.66], [-5.98, 4.65, 44.96], [-3.52, 2.54, 44.81], [-4.74, 2.56, 44.81], [-2.3, 2.51, 44.83], [-5.98, 1.47, 42.97], [-3.53, 5.72, 43.03], [-4.76, 5.72, 43.03], [-2.3, 5.71, 43.03], [-5.98, 4.66, 41.16], [-3.53, 2.54, 41.16], [-4.75, 2.57, 41.16], [-2.31, 2.5, 41.17], [-5.98, 1.47, 39.33], [-3.53, 5.72, 39.33], [-4.75, 5.76, 39.33], [-2.31, 5.68, 39.33], [-5.98, 4.66, 37.5], [-3.53, 2.54, 37.5], [-4.75, 2.57, 37.5], [-2.31, 2.5, 37.5], [-5.98, 1.47, 35.67], [-3.53, 5.72, 35.67], [-4.75, 5.76, 35.67], [-2.31, 5.68, 35.67], [-5.97, 4.66, 33.86], [-3.53, 2.54, 33.85], [-4.75, 2.54, 33.86], [-2.3, 2.53, 33.84], [-5.97, 1.47, 31.97], [-3.52, 5.73, 32.0], [-4.74, 5.73, 32.02], [-2.29, 5.72, 31.97], [-1.06, 0.41, 30.22], [-3.51, 2.54, 30.34], [-4.72, 2.73, 30.35], [-2.3, 2.35, 30.31], [-10.86, 5.72, 46.52], [-8.43, 3.58, 46.68], [-9.64, 3.78, 46.66], [-7.21, 3.38, 46.66], [-10.88, 2.53, 44.96], [-8.42, 0.41, 44.81], [-9.64, 0.44, 44.81], [-7.2, 0.39, 44.83], [-10.88, 5.72, 42.97], [-8.43, 3.59, 43.03], [-9.66, 3.6, 43.03], [-7.21, 3.59, 43.03], [-10.89, 2.53, 41.16], [-8.44, 0.41, 41.16], [-9.66, 0.45, 41.16], [-7.21, 0.37, 41.17], [-10.89, 5.72, 39.33], [-8.44, 3.6, 39.33], [-9.66, 3.63, 39.33], [-7.21, 3.56, 39.33], [-10.89, 2.53, 37.5], [-8.44, 0.41, 37.5], [-9.66, 0.45, 37.5], [-7.21, 0.37, 37.5], [-10.89, 5.72, 35.67], [-8.44, 3.6, 35.67], [-9.66, 3.63, 35.67], [-7.21, 3.56, 35.67], [-10.89, 2.53, 33.87], [-8.43, 0.41, 33.85], [-9.66, 0.41, 33.86], [-7.2, 0.4, 33.85], [-10.88, 5.7, 31.97], [-8.42, 3.59, 32.03], [-9.65, 3.59, 32.04], [-7.2, 3.59, 32.02], [-5.97, 4.66, 30.29], [-8.41, 0.4, 30.31], [-9.63, 0.56, 30.32], [-7.2, 0.24, 30.3]], "largest_force_eV_per_A": 0.014}, "notes_on_the_results": {"warnings": ["The slab of CaCN₂ carries a field, by which its levels are put 0.15 eV higher at the interface than in its middle. The values are less sure for that."]}, "run_times": ["structure search with the learned potential PET-MAD and D3 (216 atoms): 848 s on 16 vCPUs (AMD EPYC).", "r²SCAN+rVV10 potentials and edges of a bulk crystal in our DFT code, 2 runs (3 to 4 atoms): 5 to 11 s each on 16 vCPUs (AMD EPYC, Intel Xeon).", "HSE06 band edges of a bulk crystal in our DFT code, 2 runs (3 to 4 atoms): 8 s each on 16 vCPUs (AMD EPYC, Intel Xeon).", "r²SCAN+rVV10 relaxation of a slab in our DFT code, 3 runs (96 to 216 atoms): 54 to 1,566 s each on 16 vCPUs (AMD EPYC, Intel Xeon).", "r²SCAN+rVV10 single point of a slab in our DFT code, 3 runs (96 to 216 atoms): 39 to 713 s each on 16 vCPUs (AMD EPYC)."]}